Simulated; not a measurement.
{"formula": "RbAu2As", "space_group": "Cmcm", "property": "band gap", "method": {"name": "HSE06, without phonons or spin–orbit coupling, but for the values that name the coupling", "program": "dft", "known_error": "In our tests on 150 semiconductors to which it gave 1 to 4 eV, HSE06 missed the measured gap by 0.3 eV on average, and was up to about 1 eV too narrow in ionic ones."}, "notes": ["HSE06's band edges were sought on its k-mesh, at points where the ground state's bands lie at or near their edges, and where its own levels pointed to a narrower gap. So a place that symmetry doesn't fix is usually taken from those bands, and is only rough.", "The change that spin–orbit coupling makes to the gap is from HSE06 made self-consistent with it.", "Coordinates of k are in the reciprocal axes of the conventional cell."], "structure": {"cell": {"a": 4.733, "b": 14.019, "c": 7.113}, "sites": [["Rb", "4c", 0, 0.3696, 0.25], ["Au", "4a", 0, 0, 0], ["Au", "4c", 0, 0.6624, 0.25], ["As", "4c", 0, 0.1203, 0.25]], "relaxed_in": "r²SCAN+rVV10", "starting_structure": "a guess, made by putting other elements into another crystal's structure, and relaxing or resizing it with learned potentials"}, "values": {"band_gap_eV": 1.42, "gap_type": "indirect", "valence_top_at": "near k = (0.53, 0, 0.48)", "conduction_bottom_at": "Γ", "least_direct_gap_eV": 1.69, "least_direct_gap_at": "Γ", "band_gap_with_spin_orbit_eV": 1.42, "least_direct_gap_with_spin_orbit_eV": 1.7}, "ground_state": {"method": "r²SCAN+rVV10", "program": "dft", "energy_above_hull_meV_per_atom": 36, "band_gap_eV": 0.94, "band_gap_with_spin_orbit_eV": 0.94, "magnetic_order": "none"}, "run_times": {"this_property": ["HSE06 single point with band energies, 2 runs (8 atoms): 14 s (36 k-points, bands at 1 k-point) and 32 s (72 k-points, bands at 6 k-points) on 16 vCPUs (Intel Xeon).", "HSE06+SOC single point with band energies (8 atoms, 36 k-points, bands at 1 k-point): 3.8 min on 16 vCPUs (Intel Xeon).", "Together these used 73 vCPU-minutes."]}}